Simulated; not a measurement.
{"formula": "KGaMo2O8", "space_group": "C2/c", "property": "effective masses", "method": {"name": "r²SCAN without spin–orbit coupling or phonons, as the bare bands' conductivity masses, averaged over each edge's carriers at 300 K", "program": "The DFT code and BoltzTraP2 26.3.1"}, "notes": ["A carrier's mass is the harmonic mean over directions.", "The distance to the next band is the least at one k-point, among the states within 0.1 eV of the edge.", "Values are capped at 50 mₑ. A heavier mass is only rough, and the interpolation's noise can make it far too light.", "Coordinates of k are in the reciprocal axes of the conventional cell.", "The remaining notes are on the crystal's structure and ground state.", "In a wide-gap oxide of Ti, V, Nb, Ta, Mo or W, the gap in r²SCAN is typically 0 to 15% below the measured edge of absorption, by our tests."], "caution": "Some of these results are doubtful; see the notes after them.", "structure": {"cell": {"a": 17.603, "b": 5.669, "c": 8.969, "beta": 119.07}, "sites": [["K", "4e", 0, 0.6775, 0.25], ["Ga", "4c", 0.25, 0.25, 0], ["Mo", "8f", 0.1509, 0.2249, 0.2684], ["O", "8f", 0.0475, 0.2822, 0.1074], ["O", "8f", 0.1479, 0.0588, 0.8556], ["O", "8f", 0.1793, 0.4561, 0.4234], ["O", "8f", 0.2235, 0.2197, 0.1857]], "relaxed_in": "r²SCAN", "starting_structure": "a guess, made by putting other elements into another crystal's structure, and relaxing or resizing it with learned potentials"}, "values": {"electron_mass_mₑ": 3.5, "electron_masses_by_direction_mₑ": {"along b": 1.7, "along c": 4.2, "normal to the bc plane": "over 50"}, "electron_density_of_states_mass_mₑ": 7.8, "effective_density_of_conduction_states_at_300_K_per_cm3": 5.4e+20, "conduction_bottom_at": "near k = (1, 0.38, 0)", "distance_to_the_next_conduction_band_eV": 0.0, "hole_mass_mₑ": 12, "hole_masses_by_direction_mₑ": {"along b": 7.4, "at 14° from the normal to the ab plane": 11, "at 14° from a": 39}, "hole_density_of_states_mass_mₑ": 11, "effective_density_of_valence_states_at_300_K_per_cm3": 9.6e+20, "valence_top_at": "zone-boundary point k = (1, 0, 0)", "distance_to_the_next_valence_band_eV": 0.0}, "ground_state": {"method": "r²SCAN", "program": "dft", "energy_above_hull_meV_per_atom": 0, "magnetic_order": "none"}, "notes_on_the_results": {"notes": ["Electrons, whose edge lies at a point near k = (1, 0.38, 0): 1.67 mₑ along b, 4.23 along c and 63 normal to the bc plane, with a harmonic mean of 3.53. Their density-of-states mass, with all bands and valleys, is 7.75 mₑ. At the edge's own wavevector, the next band lies 0.14 eV higher. Among the states within 0.1 eV of the edge, that vertical distance falls to zero."], "on_the_method": {"known_error": "We have no test on bands as narrow as its electrons' and holes', whose masses depend strongly on the functional, and whose real carriers often hop as small polarons."}}, "run_times": {"this_property": ["r²SCAN single point with band energies, 6 runs (24 atoms, 24 k-points): from 13 s (bands at 40 k-points) to 52 s (bands at 320 k-points) on 16 vCPUs (Intel Xeon), summing to 3.4 min.", "r²SCAN single point with band energies (24 atoms, 24 k-points, bands at 1 k-point): 12 s on 4 vCPUs (Intel Xeon).", "BoltzTraP2, band interpolation and Boltzmann transport (24 atoms, 15 bands, 762 irreducible k-points): 25 s on 4 vCPUs (Intel Xeon).", "Together these used 57 vCPU-minutes."]}}